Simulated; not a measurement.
{"formula": "TaPt2Se3", "space_group": "P2_1/m", "property": "orbital make-up of the electronic states", "method": {"name": "r²SCAN+rVV10, with Löwdin's projections of the states", "program": "our DFT code", "known_error": "In our tests on 61 crystals, our DFT code and VASP agreed within 0.05 eV on a centre and 1 point on a share nine times in ten, but another choice of orbitals often changes a share by 10 to 60% of itself, and typically moves a centre by 0.1 eV, or by 0.3 for an early metal's d and 0.7 for a metal's p."}, "notes": ["Our DFT code projects the states on free atoms' orbitals, made orthogonal by Löwdin's method, and our own script averages over energy, so counts and shares are approximate.", "A shell's centre is the mean energy of the middle 80% of its filled states, over all its element's atoms, and its marks are the means around their 10% and 90% points. Its count includes its share of the bonds, so a formally empty shell has one too.", "Energies are from the Fermi level, and states are counted down to −12 eV, or −17 for Ta 5d and Se 4p. A shell may have gaps between its marks, so its centre is a mean and needn't be a level. Weight in a distant band can pull a mark far out, and the centre too.", "Densities of states are of both spins, and are converged to about 5%, except beside narrow peaks and in dips. Those at the Fermi level are averaged over about 0.1 eV, so beside a steep edge they take in its tail.", "The rest of the states lies in shells that aren't named, such as most elements' outer s, or in no orbital, as between the atoms. Most metals' empty p shells aren't projected on, so their neighbours' counts and shares take in part of that weight.", "These states are calculated without spin–orbit coupling, which would split Pt 5d, Se 4p and Ta 5d."], "caution": "The crystal's structure or ground state is in some doubt; see the notes after the results.", "structure": {"cell": {"a": 7.317, "b": 3.587, "c": 10.659, "beta": 112.94}, "sites": [["Pt", "2e", 0.0655, 0.25, 0.4332], ["Pt", "2e", 0.4982, 0.25, 0.0924], ["Ta", "2e", 0.2674, 0.25, 0.7031], ["Se", "2e", 0.6416, 0.25, 0.8135], ["Se", "2e", 0.6714, 0.25, 0.4747], ["Se", "2e", 0.879, 0.25, 0.1752]], "relaxed_in": "r²SCAN+rVV10", "starting_structure": "a guess, made by putting other elements into a structure that a learned potential had relaxed, and scaling its cell"}, "values": {"filled_shells": {"Pt 5d": {"electrons_per_atom": 8.8, "centre_eV": -3.56, "lower_mark_eV": -5.9, "upper_mark_eV": -1.1}, "Ta 5d": {"electrons_per_atom": 3.9, "centre_eV": -3.48, "lower_mark_eV": null, "upper_mark_eV": -0.8}, "Se 4p": {"electrons_per_atom": 4.3, "centre_eV": -3.77, "lower_mark_eV": -6.4, "upper_mark_eV": -0.9}}, "states_at_the_fermi_level_per_eV_per_atom": 0.35, "mean_states_per_eV_per_atom_in_ranges_from_the_fermi_level": {"−1.5 to 0 eV": 0.64, "−0.3 to 0 eV": 0.4, "0 to 0.3 eV": 0.31, "0 to 1.5 eV": 0.27}, "shares_at_the_fermi_level_percent": {"Se 4p": 41, "Pt 5d": 32, "Ta 5d": 19, "the rest": 9}, "states_at_the_fermi_level_per_eV_per_atom_of_its_element": {"Pt 5d": 0.33, "Ta 5d": 0.4, "Se 4p": 0.28}}, "ground_state": {"method": "r²SCAN+rVV10", "program": "our DFT code", "energy_above_hull_meV_per_atom": 236, "magnetic_order": "none"}, "notes_on_the_results": {"notes": ["Part of Ta 5d lies far down, among the s bands, which pull its lower mark down to −8.5 eV, so that isn't given as a value.", "Within 1.5 eV of the Fermi level the density of states, per eV and atom and averaged over about 0.1 eV, is highest (0.89) at −0.95 eV. Within 1.5 eV of the Fermi level it is lowest (0.17) at +0.35 eV.", "The remaining notes are on the crystal's structure and ground state.", "The crystal's relaxation moved far from the starting structure."]}, "run_times": {"this_property": ["Our DFT code, r²SCAN+rVV10 single point with density of states (12 atoms, 200 k-points, 1,260-point k-mesh for the density of states): 73 s on 16 vCPUs (Intel Xeon)."]}}